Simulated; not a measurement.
{"series": "Adsorption of XeF2 on Ge(100)", "what_changes": "how the surface is ended", "about": "These values are gathered from the members' own records, and the series may have further members that aren't given here. A pair of members is compared in the methods that have both. The methods disagree on it if two put it in opposite orders, each by more than any stated margin, and it's otherwise too close to tell if one is within that margin. Signs are counted likewise. A percentage is null where the mean size is within the margin. Agreement between methods doesn't show that they're right.", "quantities": [{"quantity": "adsorption energy, in eV", "methods_and_checks": ["Plane-wave PAW DFT, with one adsorbate in a periodic slab's cell. A learned potential proposed the poses, r²SCAN+rVV10 relaxed the best, and the other functionals took its lowest structure, which they relaxed again on metals and left as it was elsewhere, so another form may be lower in them. Each value is for the lowest structure found in which the adsorbate stays whole, counted from the clean slab and the free adsorbate, and is negative for binding. A member that reacted in every start, or in effect in its lowest structure, is missing. Reactions weren't searched for and no barrier was calculated, so a member with no remark on a lower product may be only metastable too. Members can also differ in their cell, as each one's coverage shows, and unlike surfaces in their slab's thickness and in how fully they're ended."], "members": [{"member": "Ge(100)-(2×1), with one Cl on each dimer atom", "note": "0.8 per nm²; no bond to the surface; the search also met a lower product of a reaction, at -5.19 eV in r²SCAN+rVV10; its class is unchecked against measurements", "r²SCAN+rVV10": -0.49, "rev-vdW-DF2": -0.38, "RPBE-D3": -0.25, "HSE06-D3": -0.42, "ωB97M-V": -0.58}, {"member": "Ge(100)-(2×1), with one H on each dimer atom", "note": "0.8 per nm²; no bond to the surface; the search also met a lower product of a reaction, at -5.25 eV in r²SCAN+rVV10; its class is unchecked against measurements", "r²SCAN+rVV10": -0.28, "rev-vdW-DF2": -0.18, "RPBE-D3": -0.14, "HSE06-D3": -0.27, "ωB97M-V": -0.32}, {"member": "Ge(100)-(2×1), with one OH and one H on each dimer, and every OH on the same side of the row", "note": "0.8 per nm²; hydrogen-bonded; the search also met a lower product of a reaction, at -5.56 eV in r²SCAN+rVV10; its class is unchecked against measurements", "r²SCAN+rVV10": -0.47, "rev-vdW-DF2": -0.42, "RPBE-D3": -0.37, "HSE06-D3": -0.46, "ωB97M-V": -0.48}], "agreement": {"margin": 0.05, "all methods": {"on_each_member's_sign": {"agree": 3, "disagree": 0}, "on_each_pair's_order": {"agree": 2, "disagree": 1}}, "rev-vdW-DF2 against r²SCAN+rVV10": {"on_each_member's_sign": {"agree": 3, "disagree": 0}, "on_each_pair's_order": {"agree": 2, "disagree": 0, "too_close_to_tell": 1}, "mean_difference": 0.0867, "mean_absolute_difference_as_percent_of_the_mean_size": 21.0, "mean_absolute_difference_in_changes_between_members_as_percent_of_their_mean_size": 28.6}, "RPBE-D3 against r²SCAN+rVV10": {"on_each_member's_sign": {"agree": 3, "disagree": 0}, "on_each_pair's_order": {"agree": 2, "disagree": 0, "too_close_to_tell": 1}, "mean_difference": 0.16, "mean_absolute_difference_as_percent_of_the_mean_size": 38.7, "mean_absolute_difference_in_changes_between_members_as_percent_of_their_mean_size": 66.7}, "HSE06-D3 against r²SCAN+rVV10": {"on_each_member's_sign": {"agree": 3, "disagree": 0}, "on_each_pair's_order": {"agree": 2, "disagree": 0, "too_close_to_tell": 1}, "mean_difference": 0.03, "mean_absolute_difference_as_percent_of_the_mean_size": 7.3, "mean_absolute_difference_in_changes_between_members_as_percent_of_their_mean_size": 28.6}, "ωB97M-V against r²SCAN+rVV10": {"on_each_member's_sign": {"agree": 3, "disagree": 0}, "on_each_pair's_order": {"agree": 2, "disagree": 0, "too_close_to_tell": 1}, "mean_difference": -0.0467, "mean_absolute_difference_as_percent_of_the_mean_size": 11.3, "mean_absolute_difference_in_changes_between_members_as_percent_of_their_mean_size": 38.1}}}]}